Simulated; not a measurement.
{"formula": "Cu3VSeS3", "space_group": "R3m", "property": "lattice thermal conductivity", "of": {"temperature_K": 600}, "method": {"name": "the phonons' Boltzmann equation with three-phonon, four-phonon and isotope scattering, and wave-like tunnelling between branches, on forces from r²SCAN", "program": "The DFT code, phono3py 4.13 and FourPhonon 1.3, with our own scripts for the force constants", "known_error": "In our test of r²SCAN near 300 K on 44 crystals that are bonded in three dimensions, it lay typically 13% above single crystals' measured values and 50% above polycrystals', and one in ten was off by a factor of 2."}, "notes": ["Se and S are ordered here on sites with like surroundings, over which a real sample may mix them at random. The conductivity is the ordered model's. Scattering by disorder is left out, so the disordered alloy's may be several times lower, above all where it mixes unlike masses.", "The conductivity is a mean over directions, for the perfect lattice as it is at 0 K, whether or not that survives to this temperature.", "The force constants were fitted to the forces in 170 randomly displaced supercells, with Born charges found by perturbation theory with r²SCAN.", "The strongest bonds set the cubic forces' share, which says little of a loosely held atom.", "The carriers' medians are weighted by the heat that each mode carries, and that of the free path needn't be the product of the other two. These medians follow whichever modes still carry the heat, so more scattering can raise them.", "Branches are counted from the lowest at each wavevector.", "The phonons' mesh has 1,701 wavevectors, and a listed mode's share of the heat is that of all its equivalent wavevectors together. The modes nearest Γ also stand for the longer waves that the mesh misses, so their shares, and those of the lowest frequencies, depend on the mesh. The four-phonon rates are sampled at random, so the lifetime and share of a mode that is scattered mostly that way can be far off.", "Tunnelling between branches is in the conductivity, and is left out of the shares of the heat and of the medians.", "Wavevectors q are in the reciprocal axes of the conventional cell.", "The remaining notes are on the crystal's structure and ground state.", "r²SCAN puts Cu's and Ag's filled d levels too high, so such a compound's gap is typically 0.6 to 1.1 eV too narrow, and can close."], "values": {"conductivity_W_per_m_K": 3.9, "conductivity_by_axis_W_per_m_K": {"a": 3.8, "b": 3.8, "c": 4.2}, "isotopically_pure_conductivity_W_per_m_K": 4.0, "conductivity_in_100_nm_grains_W_per_m_K": 2.3, "frequency_below_which_heat_is_carried_in_100_nm_grains_cm-1": {"50%": 51, "90%": 75}, "percent_of_heat_by_the_lowest_three_branches_in_100_nm_grains": 92, "lattice_thermal_diffusivity_mm2_per_s": 2.0, "isochoric_heat_capacity_MJ_per_m3_K": 2.01, "heat_carriers": {"median_free_path_nm": 56, "median_speed_km_per_s": 2.2, "median_lifetime_ps": 21, "percent_of_heat_capacity_that_carries_half_the_heat": 0.69}, "frequency_below_which_heat_is_carried_cm-1": {"50%": 41, "90%": 71}, "percent_of_heat_by_frequency_cm-1": {"0 to 20": 12, "20 to 30": 22, "30 to 40": 16, "40 to 50": 14, "50 to 60": 15, "60 to 70": 9, "70 to 80": 7, "over 80": 5}, "percent_of_heat_by_branch": {"1": 30, "2": 30, "3": 35, "4": 2, "5": 1, "6": 1, "7 to 24": 1}, "modes_that_carry_the_most_heat": [{"branch": 3, "at": "q = (1/9, 0, 0)", "equivalent_wavevectors": 6, "frequency_cm-1": 23, "speed_km_per_s": 4.2, "lifetime_ps": 82, "percent_of_heat": 6.3}, {"branch": 3, "at": "q = (0, 0, 1/7)", "equivalent_wavevectors": 2, "frequency_cm-1": 21, "speed_km_per_s": 4.1, "lifetime_ps": 200, "percent_of_heat": 4.9}, {"branch": 1, "at": "q = (1/9, 0, 0)", "equivalent_wavevectors": 6, "frequency_cm-1": 13, "speed_km_per_s": 2.5, "lifetime_ps": 100, "percent_of_heat": 2.7}, {"branch": 2, "at": "q = (1/9, 0, 0)", "equivalent_wavevectors": 6, "frequency_cm-1": 15, "speed_km_per_s": 2.8, "lifetime_ps": 81, "percent_of_heat": 2.7}, {"branch": 3, "at": "q = (1/9, 0, 1/7)", "equivalent_wavevectors": 6, "frequency_cm-1": 35, "speed_km_per_s": 4.3, "lifetime_ps": 36, "percent_of_heat": 2.6}, {"branch": 1, "at": "q = (0, 1/9, 1/7)", "equivalent_wavevectors": 6, "frequency_cm-1": 17, "speed_km_per_s": 2.4, "lifetime_ps": 91, "percent_of_heat": 1.9}, {"branch": 2, "at": "q = (1/9, 0, 1/7)", "equivalent_wavevectors": 6, "frequency_cm-1": 17, "speed_km_per_s": 2.2, "lifetime_ps": 100, "percent_of_heat": 1.8}, {"branch": 1, "at": "q = (1/9, 1/9, 1/7)", "equivalent_wavevectors": 12, "frequency_cm-1": 25, "speed_km_per_s": 2.2, "lifetime_ps": 54, "percent_of_heat": 1.6}], "heat_capacity_weighted_anharmonic_linewidth_percent_of_frequency": 3.9, "that_linewidth_without_four_phonon_scattering_percent": 2.1, "cubic_forces_at_classical_thermal_displacements_percent_of_harmonic": 27, "four_phonon_percent_of_heat_carrying_phonons_scattering": 21, "tunnelling_percent_of_conductivity": 2}, "structure": {"cell": {"a": 7.747, "c": 9.223}, "sites": [["Cu", "9b", 0.1639, 0.8361, 0], ["V", "3a", 0, 0, 0.169], ["Se", "3a", 0, 0, 0.4227], ["S", "9b", 0.1788, 0.8212, 0.7544]], "relaxed_in": "r²SCAN", "starting_structure": "a guess, made by putting other elements into another crystal's structure, and relaxing or resizing it with learned potentials"}, "ground_state": {"method": "r²SCAN", "program": "dft", "energy_above_hull_meV_per_atom": 0, "magnetic_order": "none"}, "notes_on_the_results": {"notes": ["The conductivity would be 32% higher without four-phonon scattering, and 1% lower in the relaxation-time approximation.", "Our own correction for the longest sound waves, which phono3py's mesh samples poorly, gives 12% of the conductivity.", "The grains' walls are taken to scatter every phonon. The conductivity in grains includes 0.09 W/(m K) of tunnelling, which was calculated again with the walls' scattering added to the modes' widths.", "By the fitted force constants, the lowest optical mode at Γ is 87 cm⁻¹, with 74% of its kinetic energy on Cu, 15% on Se and 11% on S; and the lowest mode of the waves that double the cell, at q = (1/2, 0, 1/2), is 46 cm⁻¹, moving the atoms mostly perpendicular to c, with 47% of its kinetic energy on Cu, 24% on Se, 18% on S and 10% on V. A mode can be low because its atoms are heavy, so these shares needn't show which atom is held most loosely.", "A separate calculation of its harmonic spectrum, by frozen waves, found no imaginary mode at its own wavevectors."]}, "run_times": {"this_property": ["Drawing of randomly displaced supercells: 1 s on 4 vCPUs (AMD EPYC).", "r²SCAN single point, 90 runs: from 9 s (40 atoms, 9 k-points) to 36 s (40 atoms, 12 k-points) on 16 vCPUs (AMD EPYC), summing to 20 min.", "r²SCAN single point, 84 runs: from 16 s (24 atoms, 9 k-points) to 35 s (32 atoms, 12 k-points) on 4 vCPUs (AMD EPYC), summing to 40 min.", "r²SCAN DFPT permittivity and Born charges with their ground state (8 atoms, 128 k-points, further k-points of its own for the field's response): 12 s on 16 vCPUs (AMD EPYC).", "phono3py and FourPhonon, phonon Boltzmann transport with three-phonon scattering and randomly sampled four-phonon processes, after a fit of force constants to given forces (8 atoms, 1,701 three-phonon q-points): 2.5 min on 16 vCPUs (AMD EPYC).", "Together these used 8.7 vCPU-hours."]}}